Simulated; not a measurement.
{"formula": "AuP10", "space_group": "P-1", "property": "effective masses", "method": {"name": "r²SCAN+rVV10 without spin–orbit coupling or phonons, as the bare bands' conductivity masses, averaged over each edge's carriers at 300 K", "program": "The DFT code and BoltzTraP2 26.3.1", "known_error": "In our tests against HSE06 with spin–orbit coupling, r²SCAN's mean masses were 8% off for the electrons of 12 semiconductors and 13% off for the holes of nine, which were mostly too light."}, "notes": ["A carrier's mass is the harmonic mean over directions.", "The distance to the next band is the least at one k-point, among the states within 0.1 eV of the edge.", "Coordinates of k are in the reciprocal axes of the conventional cell."], "caution": "The crystal's structure or ground state is in some doubt; see the notes after the results.", "structure": {"cell": {"a": 7.367, "b": 11.62, "c": 11.958, "alpha": 67.71, "beta": 83.21, "gamma": 83.88}, "sites": [["Au", "2i", 0.2291, 0.1264, 0.464], ["Au", "2i", 0.2248, 0.8258, 0.7619], ["P", "2i", 0.0625, 0.3158, 0.9173], ["P", "2i", 0.0618, 0.5446, 0.6893], ["P", "2i", 0.0722, 0.826, 0.4589], ["P", "2i", 0.0794, 0.0985, 0.1936], ["P", "2i", 0.1699, 0.8941, 0.2609], ["P", "2i", 0.1791, 0.1242, 0.0029], ["P", "2i", 0.1741, 0.6268, 0.4992], ["P", "2i", 0.1892, 0.3532, 0.7316], ["P", "2i", 0.2276, 0.4325, 0.9754], ["P", "2i", 0.2387, 0.6039, 0.7945], ["P", "2i", 0.2538, 0.2062, 0.2442], ["P", "2i", 0.2525, 0.9002, 0.54], ["P", "2i", 0.4717, 0.9033, 0.2648], ["P", "2i", 0.4878, 0.4296, 0.2936], ["P", "2i", 0.4744, 0.635, 0.5117], ["P", "2i", 0.4813, 0.1442, 0.0066], ["P", "2i", 0.4955, 0.6538, 0.0604], ["P", "2i", 0.4956, 0.1631, 0.5364], ["P", "2i", 0.4983, 0.8901, 0.8001], ["P", "2i", 0.4938, 0.3712, 0.7486]], "relaxed_in": "r²SCAN+rVV10", "starting_structure": "a guess, made by putting other elements into another crystal's structure, and relaxing or resizing it with learned potentials"}, "values": {"electron_mass_mₑ": 0.78, "electron_masses_by_direction_mₑ": {"at 2° from [01−1]": 0.44, "at 3° from [1−1−1]": 0.87, "at 13° from a": 2.4}, "electron_mass_within_layers_mₑ": 0.73, "electron_density_of_states_mass_mₑ": 1.9, "effective_density_of_conduction_states_at_300_K_per_cm3": 6.8e+19, "conduction_bottom_at": "near k = (0.24, −0.42, 0.01)", "distance_to_the_next_conduction_band_eV": 0.03, "hole_mass_mₑ": 1.4, "hole_masses_by_direction_mₑ": {"at 19° from the normal to the ac plane": 0.58, "at 7° from [10−1]": 2.2, "at 30° from a": 22}, "hole_mass_within_layers_mₑ": 1.3, "hole_density_of_states_mass_mₑ": 3.8, "effective_density_of_valence_states_at_300_K_per_cm3": 1.9e+20, "valence_top_at": "near k = (0.03, 0.12, −0.26)", "distance_to_the_next_valence_band_eV": 0.15}, "ground_state": {"method": "r²SCAN+rVV10", "program": "dft", "energy_above_hull_meV_per_atom": 8, "magnetic_order": "none"}, "notes_on_the_results": {"notes": ["The remaining notes are on the crystal's structure and ground state.", "At its size, the gap in r²SCAN+rVV10 is typically 20 to 40% too narrow, by our tests, and can be under half the real one."]}, "run_times": {"this_property": ["r²SCAN+rVV10 single point with band energies, 7 runs (44 atoms, 12 k-points): from 13 s (bands at 2 k-points) to 1.9 min (bands at 320 k-points) on 16 vCPUs (AMD EPYC), summing to 8.7 min.", "BoltzTraP2, band interpolation and Boltzmann transport (44 atoms, 8 bands, 774 irreducible k-points): 18 s on 4 vCPUs (Intel Xeon).", "Together these used 2.3 vCPU-hours."]}}